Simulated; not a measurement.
{"reaction": "RuOF4 + AlI3 → RuOF3I + AlFI2", "what": "Exchange of ligands in the gas: F on Ru changes places with I on the Al of AlI3.", "about": "One reaction of two uncharged molecules in the gas. The first is a precursor for atomic layer or chemical vapour deposition, a fragment of one or the product of its earlier exchanges, and the other a co-reactant, etchant, by-product or radical that it may meet. Such reactions run where doses overlap, and are only analogues of those on a surface. The reaction was listed by rule, so the same pair may react faster in another way, and its molecules may never have been made. Each is taken as a monomer, though some, such as BH3 and many of Al's, dimerise. Formulas show which atoms are joined, and no multiple bonds.", "method": {"program": "PySCF 2.15.1, in Gaussian basis sets with density fitting. Elements beyond Kr have scalar-relativistic core potentials, and lighter ones no relativity.", "search": "The learned potential OrbMol-v2 searched each molecule's shapes, conformers and spins. It sought the path from random guesses with the bonds half made, and by drawing the free molecules together, and followed each saddle down on both sides. Isomers of one complex are taken to interconvert freely.", "structures": "The lowest few forms of each molecule and the lowest path's saddles were relaxed in ωB97X-D3(BJ), in def2-TZVP with def2-SVP on C and H. So were that path's intermediates, and the reactants' complex and the deepest one where the potential binds them by over 34 kJ/mol, in one whole spin. That functional also gave the harmonic vibrations (by finite differences), the dipoles, the Mayer bond orders and the Hirshfeld charges, whose free atoms are spherical, spin-restricted Hartree–Fock ones.", "energies": "Single points on those structures in def2-TZVPD, with no counterpoise correction. ωB97M-V is the main method, and each molecule has the spin that is lowest in it. Open shells are unrestricted, and so is a singlet saddle, pair's complex or molecule with a partly filled d shell, where ωB97X-D3(BJ) finds that lower. Those states were tested for stability only in that functional, from which the others start. The d⁰ molecules of Cr, Ru and Os were tested too, unless a doubt says otherwise, but are taken as open shells only where all four functionals prefer that by 8 kJ/mol or more, since exact exchange favours it. Other singlet molecules are restricted and untested. r²SCAN has no exact exchange, and usually puts barriers too low. Spin–orbit coupling is left out, but for the levels of free O, OH and halogen atoms, which are from separate first-order PBE0 runs in our DFT code.", "CCSD(T)": "On restricted Hartree–Fock orbitals with a frozen core, in def2-TZVPP, plus MP2's change on going to def2-QZVPP. It isn't extrapolated to a complete basis. Transition metals' outer s and p shells, and the d shells of Ga to Br and In to I, are correlated in these valence bases with no counterpoise correction, which overbinds their saddles and complexes (by up to 26 kJ/mol, or 39%, in a few tests in MP2).", "thermal_terms": "Ideal gases at 1 bar, of rigid rotors with unscaled harmonic vibrations, each in one conformer. The entropy of modes under about 100 cm⁻¹ is damped by Grimme's formula. All the methods share these terms.", "rates": "Transition-state theory from the free reactants over each saddle, with Eckart's tunnelling. That is in series with their meeting, as hard spheres 5 Å across, and with the products' parting, by detailed balance with such a meeting (or for a single product, with its falling apart at kT/h). They're forward rates, in the limit of high pressure, with any complex in a steady state. An error of 10 kJ/mol changes one eightfold at 300 °C. The shared entropies' error can be tenfold too, and isn't in the spread."}, "known_errors": ["Against measurements on small molecules, ωB97M-V missed three of our five marks. Its reaction enthalpies are off by 7 kJ/mol on average (8%) in 27 cases with no transition metal, which passed, and by 20 (24%) in 14 with one, which missed. Its 16 rates of abstraction are off threefold on average, which passed. Its 12 other rates are off twentyfold, and their changes between like cases by 106%, which missed. The worst are its only two of transition metals: Ti(NMe2)4 with NH3 is ten million times too slow, for no known reason, and Fe(CO)4 with H2, which changes spin, 20,000 times too fast. Its 20 activation energies are off by 7 kJ/mol (42%), which missed. In that order CCSD(T), which lacks that Ti case, is off by 6%, 16%, elevenfold, eightfold and 21%. Four more cases have no calculated rate. Nearly all the rates are of silanes and germanes, and none is of Mo, W, Ru, Rh or Ir, nor of an exchange between centres, a silylation, an addition to an oxo or a transfer of O.", "In 47 random cases with a rate, most of them small, a separate search from other random starts gave one over ten times higher in 1 (2%), by 300,000 times, and over ten times lower in 2.", "DFT refines only the potential's lowest saddle for a stage, unless that fails. "], "molecules": {"RuOF4": {"spin": "singlet", "other_spins_over_it_kJ_mol": {"triplet": {"ωB97M-V": 39.7, "PW6B95-D3(BJ)": 29.9, "PBE0-D3(BJ)": 22.1, "r²SCAN-D4": 12.0}}, "reacting_bonds": ["Ru–F 1.83 Å, order 0.83"], "charges_e": ["Ru +1.00"], "dipole_D": 2.36, "symmetry_number": 4}, "AlI3": {"spin": "singlet", "reacting_bonds": ["Al–I 2.43 Å, order 1.29"], "charges_e": ["Al +0.35"], "dipole_D": 0.01, "symmetry_number": 6}, "RuOF3I": {"spin": "singlet", "reacting_bonds": ["Ru–I 2.52 Å, order 1.15"], "charges_e": ["Ru +0.83"], "dipole_D": 2.72, "symmetry_number": 1}, "AlFI2": {"spin": "singlet", "reacting_bonds": ["Al–F 1.64 Å, order 1.14"], "charges_e": ["Al +0.50"], "dipole_D": 0.93, "symmetry_number": 2}}, "reaction_enthalpy_at_298_K_kJ_mol": {"ωB97M-V": -108.8, "PW6B95-D3(BJ)": -115.2, "PBE0-D3(BJ)": -105.5, "r²SCAN-D4": -104.3, "CCSD(T)": -124.2, "range": "19.9 kJ/mol, 18% of their mean size", "signs": "agree"}, "of_which_zero_point_kJ_mol": -0.9, "reaction_entropy_at_298_K_J_mol_K": 24.5, "ωB97M-V_reaction_free_energy_at_1_bar_kJ_mol": {"100 °C": -118.1, "200 °C": -121.0, "300 °C": -123.9, "400 °C": -126.9}, "paths": [{"whole_spin": "singlet", "tries": 64, "path": "The lowest found. A lower one may exist.", "stages": [{"no_barrier": "On the potential the free reactants can fall together into an intermediate with both the old and the new bonds with no barrier. ωB97X-D3(BJ) single points at 22 places on that approach, from +2 to -136 kJ/mol over those molecules in their lowest spins, show none over 4 kJ/mol, though one between two of them wouldn't show, and that functional and basis tend to bind more than ωB97M-V does."}, {"saddle_between": "an intermediate with both the old and the new bonds and the products' complex, by descents in DFT", "imaginary_mode_cm-1": "104i", "enthalpy_over_the_free_reactants_at_298_K_kJ_mol": {"ωB97M-V": -113.4, "PW6B95-D3(BJ)": -130.4, "PBE0-D3(BJ)": -109.5, "r²SCAN-D4": -123.2, "range": "20.9 kJ/mol, 18% of their mean size", "signs": "agree"}, "of_which_zero_point_kJ_mol": 1.5, "entropy_at_298_K_J_mol_K": -180.3, "parting": ["Ru–F 2.17 Å, order 0.36", "Al–I 2.79 Å, order 0.41"], "forming": ["Ru–I 2.62 Å, order 1.02", "Al–F 1.76 Å, order 0.70"], "other_bonds_between_the_two": ["F–Al 2.28 Å, order 0.19"], "charge_on_the_first_reactants_atoms_e": -0.09, "structure_Å": "Ru 0.00 0.00 0.00; F 0.79 0.25 -1.65; F -1.14 -1.11 -0.90; F -0.64 1.77 -0.42; F 1.15 1.51 1.05; O 0.93 -0.94 0.88; Al -0.11 2.59 1.64; I 0.37 2.72 4.06; I -1.85 0.42 1.80; I -0.82 4.75 0.76"}], "lowest_complexes_found": [{"what": "the products' complex", "enthalpy_over_the_free_reactants_at_298_K_kJ_mol": {"ωB97M-V": -216.8, "PW6B95-D3(BJ)": -223.9, "PBE0-D3(BJ)": -204.2, "r²SCAN-D4": -219.9, "range": "19.7 kJ/mol, 9% of their mean size", "signs": "agree"}, "entropy_at_298_K_J_mol_K": -169.5, "parting": ["Ru–F 2.26 Å, order 0.31", "Al–I 4.80 Å, order 0.00"], "forming": ["Ru–I 2.51 Å, order 1.27", "Al–F 1.74 Å, order 0.73"], "other_bonds_between_the_two": ["F–Al 1.82 Å, order 0.58", "O–I 3.28 Å, order 0.18"], "charge_on_the_first_reactants_atoms_e": -0.12}, {"what": "an intermediate with both the old and the new bonds", "enthalpy_over_the_free_reactants_at_298_K_kJ_mol": {"ωB97M-V": -145.4, "PW6B95-D3(BJ)": -149.1, "PBE0-D3(BJ)": -137.1, "r²SCAN-D4": -142.3, "range": "12.0 kJ/mol, 8% of their mean size", "signs": "agree"}, "entropy_at_298_K_J_mol_K": -161.0, "parting": ["Ru–F 2.32 Å, order 0.26", "Al–I 2.72 Å, order 0.48"], "forming": ["Ru–I 2.63 Å, order 0.93", "Al–F 1.71 Å, order 0.84"], "charge_on_the_first_reactants_atoms_e": -0.15}]}], "rates": {"°C": [100, 200, 300, 400], "log10_rate_constant_cm3_per_molecule_and_s": {"ωB97M-V": [-9.7, -9.7, -9.6, -9.6], "PW6B95-D3(BJ)": [-9.7, -9.7, -9.6, -9.6], "PBE0-D3(BJ)": [-9.7, -9.7, -9.6, -9.6], "r²SCAN-D4": [-9.7, -9.7, -9.6, -9.6], "range": [0.0, 0.0, 0.0, 0.0]}, "ωB97M-V_log10_chance_per_collision": [0.0, 0.0, 0.0, 0.0], "ωB97M-V_limited_at_300_°C_by": "the reactants' meeting, so this is only a ceiling, and the need to line up can make the real rate far lower", "ωB97M-V_tunnelling_factor_at_the_highest_saddle": [1.0, 1.0, 1.0, 1.0]}, "doubts": ["Some of these results are doubtful; see the notes after them."], "notes_on_the_results": {"doubts": ["Its highest saddle lies below the free reactants in electronic energy, where transition-state theory overstates the rate."]}, "run_times": ["search over shapes, conformers and spins, with the learned potential OrbMol-v2, 4 runs (4 to 6 atoms): 13 to 29 s each on 4 vCPUs (AMD EPYC).", "ωB97X-D3(BJ) relaxations and vibrations, and single points in four functionals, in PySCF, 2 runs (6 atoms): 3,253 to 5,389 s each on 16 vCPUs (AMD EPYC, Intel Xeon).", "ωB97X-D3(BJ) relaxations and vibrations, and single points in four functionals, in PySCF, 2 runs (4 atoms): 112 to 127 s each on 8 vCPUs (AMD EPYC).", "search for a reaction's path, with the learned potential OrbMol-v2 (10 atoms): 175 s on 16 vCPUs (AMD EPYC).", "ωB97X-D3(BJ) single points along a path, in PySCF (10 atoms): 1,244 s on 16 vCPUs (AMD EPYC).", "ωB97X-D3(BJ) saddle search and vibrations, and single points in four functionals, in PySCF (10 atoms): 4,097 s on 16 vCPUs (AMD EPYC).", "ωB97X-D3(BJ) relaxation of a complex, its vibrations, and single points in four functionals, in PySCF, 2 runs (10 atoms): 2,453 to 2,866 s each on 16 vCPUs (AMD EPYC).", "ωB97X-D3(BJ) relaxation of a complex, in PySCF (10 atoms): 2,122 s on 16 vCPUs (AMD EPYC).", "ωB97X-V relaxation of a complex, in PySCF (10 atoms): 2,075 s on 32 vCPUs (AMD EPYC).", "CCSD(T) in a triple-zeta basis, and MP2 in that and a quadruple-zeta one, in PySCF, 3 runs (4 to 6 atoms): 117 to 455 s each on 8 vCPUs (AMD EPYC, Intel Xeon).", "CCSD(T) in a triple-zeta basis, and MP2 in that and a quadruple-zeta one, in PySCF (6 atoms): 1,046 s on 16 vCPUs (Intel Xeon)."]}